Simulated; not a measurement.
{"reaction": "Ti(NH2)F3 + NH3 → Ti(NH2)2F2 + HF", "what": "Protolysis in the gas: the NH2 of NH3 takes the place of F on Ti, and that leaves with its H.", "about": "One reaction of two uncharged molecules in the gas. The first is a precursor for atomic layer or chemical vapour deposition, a fragment of one or the product of its earlier exchanges, and the other a co-reactant, etchant, by-product or radical that it may meet. Such reactions run where doses overlap, and are only analogues of those on a surface. The reaction was listed by rule, so the same pair may react faster in another way, and its molecules may never have been made. Each is taken as a monomer, though some, such as BH3 and many of Al's, dimerise. Formulas show which atoms are joined, and no multiple bonds.", "method": {"program": "PySCF 2.15.1, in Gaussian basis sets with density fitting. Elements beyond Kr have scalar-relativistic core potentials, and lighter ones no relativity.", "search": "The learned potential OrbMol-v2 searched each molecule's shapes, conformers and spins. It sought the path from random guesses with the bonds half made, and by drawing the free molecules together, and followed each saddle down on both sides. Isomers of one complex are taken to interconvert freely.", "structures": "The lowest few forms of each molecule and the lowest path's saddles were relaxed in ωB97X-D3(BJ), in def2-TZVP with def2-SVP on C and H. So were that path's intermediates, and the reactants' complex and the deepest one where the potential binds them by over 34 kJ/mol, in one whole spin. That functional also gave the harmonic vibrations (by finite differences), the dipoles, the Mayer bond orders and the Hirshfeld charges, whose free atoms are spherical, spin-restricted Hartree–Fock ones.", "energies": "Single points on those structures in def2-TZVPD, with no counterpoise correction. ωB97M-V is the main method, and each molecule has the spin that is lowest in it. Open shells are unrestricted, and so is a singlet saddle, pair's complex or molecule with a partly filled d shell, where ωB97X-D3(BJ) finds that lower. Those states were tested for stability only in that functional, from which the others start. The d⁰ molecules of Cr, Ru and Os were tested too, unless a doubt says otherwise, but are taken as open shells only where all four functionals prefer that by 8 kJ/mol or more, since exact exchange favours it. Other singlet molecules are restricted and untested. r²SCAN has no exact exchange, and usually puts barriers too low. Spin–orbit coupling is left out, but for the levels of free O, OH and halogen atoms, which are from separate first-order PBE0 runs in our DFT code.", "CCSD(T)": "On restricted Hartree–Fock orbitals with a frozen core, in def2-TZVPP, plus MP2's change on going to def2-QZVPP. It isn't extrapolated to a complete basis. Transition metals' outer s and p shells, and the d shells of Ga to Br and In to I, are correlated in these valence bases with no counterpoise correction, which overbinds their saddles and complexes (by up to 26 kJ/mol, or 39%, in a few tests in MP2).", "thermal_terms": "Ideal gases at 1 bar, of rigid rotors with unscaled harmonic vibrations, each in one conformer. The entropy of modes under about 100 cm⁻¹ is damped by Grimme's formula. All the methods share these terms.", "rates": "Transition-state theory from the free reactants over each saddle, with Eckart's tunnelling. That is in series with their meeting, as hard spheres 5 Å across, and with the products' parting, by detailed balance with such a meeting (or for a single product, with its falling apart at kT/h). They're forward rates, in the limit of high pressure, with any complex in a steady state. An error of 10 kJ/mol changes one eightfold at 300 °C. The shared entropies' error can be tenfold too, and isn't in the spread."}, "known_errors": ["Against measurements on small molecules, ωB97M-V missed three of our five marks. Its reaction enthalpies are off by 7 kJ/mol on average (8%) in 27 cases with no transition metal, which passed, and by 20 (24%) in 14 with one, which missed. Its 16 rates of abstraction are off threefold on average, which passed. Its 12 other rates are off twentyfold, and their changes between like cases by 106%, which missed. The worst are its only two of transition metals: Ti(NMe2)4 with NH3 is ten million times too slow, for no known reason, and Fe(CO)4 with H2, which changes spin, 20,000 times too fast. Its 20 activation energies are off by 7 kJ/mol (42%), which missed. In that order CCSD(T), which lacks that Ti case, is off by 6%, 16%, elevenfold, eightfold and 21%. Four more cases have no calculated rate. Nearly all the rates are of silanes and germanes, and none is of Mo, W, Ru, Rh or Ir, nor of an exchange between centres, a silylation, an addition to an oxo or a transfer of O.", "In 47 random cases with a rate, most of them small, a separate search from other random starts gave one over ten times higher in 1 (2%), by 300,000 times, and over ten times lower in 2.", "DFT refines only the potential's lowest saddle for a stage, unless that fails. "], "molecules": {"Ti(NH2)F3": {"spin": "singlet", "reacting_bonds": ["Ti–F 1.76 Å, order 0.95"], "dipole_D": 2.88, "symmetry_number": 1}, "NH3": {"spin": "singlet", "reacting_bonds": ["H–N 1.01 Å, order 1.00"], "dipole_D": 1.7, "symmetry_number": 3}, "Ti(NH2)2F2": {"spin": "singlet", "reacting_bonds": ["Ti–N 1.86 Å, order 1.18"], "dipole_D": 3.05, "symmetry_number": 1}, "HF": {"spin": "singlet", "reacting_bonds": ["H–F 0.93 Å, order 0.97"], "dipole_D": 1.9, "symmetry_number": 1}}, "reaction_enthalpy_at_298_K_kJ_mol": {"ωB97M-V": 98.2, "PW6B95-D3(BJ)": 98.1, "PBE0-D3(BJ)": 96.2, "r²SCAN-D4": 105.2, "CCSD(T)": 89.3, "range": "15.9 kJ/mol, 16% of their mean size", "signs": "agree"}, "of_which_zero_point_kJ_mol": -6.0, "reaction_entropy_at_298_K_J_mol_K": -7.6, "ωB97M-V_reaction_free_energy_at_1_bar_kJ_mol": {"100 °C": 100.8, "200 °C": 100.9, "300 °C": 100.7, "400 °C": 100.3}, "paths": [{"whole_spin": "singlet", "tries": 72, "path": "The lowest found. A lower one may exist.", "stages": [{"no_barrier": "On the potential the free products can fall together into the reactants' complex with no barrier. ωB97X-D3(BJ) single points at 19 places on that approach, from +3 to -174 kJ/mol over those molecules in their lowest spins, show none over 4 kJ/mol, though one between two of them wouldn't show, and that functional and basis tend to bind more than ωB97M-V does."}], "lowest_complexes_found": [{"what": "the reactants' complex", "enthalpy_over_the_free_reactants_at_298_K_kJ_mol": {"ωB97M-V": -63.7, "PW6B95-D3(BJ)": -60.7, "PBE0-D3(BJ)": -60.7, "r²SCAN-D4": -63.8, "range": "3.1 kJ/mol, 5% of their mean size", "signs": "agree"}, "entropy_at_298_K_J_mol_K": -151.4, "parting": ["Ti–F 1.79 Å, order 0.89", "H–N 1.02 Å, order 0.98"], "forming": ["Ti–N 2.31 Å, order 0.35", "H–F 2.74 Å, order 0.00"], "charge_on_the_first_reactants_atoms_e": -0.27}]}], "rates": {"no_saddle": "The methods enter only by the reaction's free energy, so their agreement says nothing of the rate's error.", "°C": [100, 200, 300, 400], "log10_rate_constant_cm3_per_molecule_and_s": {"ωB97M-V": [-23.4, -20.4, -18.4, -16.9], "PW6B95-D3(BJ)": [-23.4, -20.4, -18.4, -16.9], "PBE0-D3(BJ)": [-23.1, -20.1, -18.2, -16.8], "r²SCAN-D4": [-24.4, -21.1, -19.0, -17.5], "CCSD(T)": [-22.1, -19.4, -17.5, -16.2], "range": [2.3, 1.7, 1.5, 1.3]}, "ωB97M-V_log10_chance_per_collision": [-14.1, -11.2, -9.2, -7.8], "ωB97M-V_limited_at_300_°C_by": "the products' parting, so this is only a ceiling, and the need to line up can make the real rate far lower"}, "run_times": ["search over shapes, conformers and spins, with the learned potential OrbMol-v2, 4 runs (2 to 9 atoms): 12 to 32 s each on 4 vCPUs (AMD EPYC).", "ωB97X-D3(BJ) relaxations and vibrations, and single points in four functionals, in PySCF, 2 runs (7 to 9 atoms): 97 to 314 s each on 8 vCPUs (AMD EPYC).", "ωB97X-D3(BJ) relaxations and vibrations, and single points in four functionals, in PySCF, 2 runs (2 to 4 atoms): 10 to 16 s each on 4 vCPUs (AMD EPYC).", "search for a reaction's path, with the learned potential OrbMol-v2 (11 atoms): 225 s on 16 vCPUs (Intel Xeon).", "ωB97X-D3(BJ) single points along a path, in PySCF (11 atoms): 161 s on 8 vCPUs (AMD EPYC).", "ωB97X-D3(BJ) relaxation of a complex, its vibrations, and single points in four functionals, in PySCF (11 atoms): 437 s on 8 vCPUs (AMD EPYC).", "CCSD(T) in a triple-zeta basis, and MP2 in that and a quadruple-zeta one, in PySCF, 2 runs (7 to 9 atoms): 525 to 606 s each on 8 vCPUs (AMD EPYC, Intel Xeon).", "CCSD(T) in a triple-zeta basis, and MP2 in that and a quadruple-zeta one, in PySCF, 2 runs (2 to 4 atoms): 4 to 8 s each on 4 vCPUs (AMD EPYC)."]}